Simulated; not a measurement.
{"series": "Adsorption of the compounds MMe3 on bare monoclinic ZrO₂(-111), beyond DFT", "what_changes": "the central atom M", "about": "These values are gathered from the members' own records, and the series may have further members that aren't given here. A pair of members is compared in the methods that have both. The methods disagree on it if two put it in opposite orders, each by more than any stated margin, and it's otherwise too close to tell if one is within that margin. Signs are counted likewise. A percentage is null where the mean size is within the margin. Agreement between methods doesn't show that they're right.", "quantities": [{"quantity": "adsorption energy, in eV", "methods_and_checks": ["Plane-wave PAW DFT, with one adsorbate in a periodic slab's cell. A learned potential proposed the poses, r²SCAN+rVV10 relaxed the best, and the other functionals took its lowest structure, which they relaxed again on metals and left as it was elsewhere, so another form may be lower in them. Each value is for the lowest structure found in which the adsorbate stays whole, counted from the clean slab and the free adsorbate, and is negative for binding. A member that reacted in every start, or in effect in its lowest structure, is missing. Reactions weren't searched for and no barrier was calculated, so a member with no remark on a lower product may be only metastable too. Members can also differ in their cell, as each one's coverage shows, and unlike surfaces in their slab's thickness and in how fully they're ended. The methods beyond DFT are single points on r²SCAN+rVV10's structures. The RPA takes the whole slab and PBEsol's orbitals, and rSE adds renormalised single excitations. A CCSD(T)-corrected value is RPA+rSE's on the slab, or failing that r²SCAN+rVV10's, plus CCSD(T)'s difference from it on a capped cluster."], "members": [{"member": "GaMe3", "note": "0.8 per nm²; Ga bonded to the surface's O at 2.01 Å; in r²SCAN+rVV10 its class is unchecked against measurements; in RPA+rSE its class is unchecked against measurements", "RPA+rSE": -1.48, "RPA": -1.29, "r²SCAN+rVV10": -1.57, "rev-vdW-DF2": -1.18, "RPBE-D3": -1.09, "HSE06-D3": -1.72, "ωB97M-V": -1.58}, {"member": "InMe3", "note": "0.8 per nm²; In bonded to the surface's O at 2.18 Å; in r²SCAN+rVV10 its class is unchecked against measurements; in RPA+rSE its class is unchecked against measurements", "RPA+rSE": -1.47, "RPA": -1.24, "r²SCAN+rVV10": -1.51, "rev-vdW-DF2": -1.14, "RPBE-D3": -1.05, "HSE06-D3": -1.62, "ωB97M-V": -1.55}], "agreement": {"margin": 0.05, "all methods": {"on_each_member's_sign": {"agree": 2, "disagree": 0}, "on_each_pair's_order": {"agree": 0, "disagree": 0, "too_close_to_tell": 1}}, "RPA against RPA+rSE": {"on_each_member's_sign": {"agree": 2, "disagree": 0}, "on_each_pair's_order": {"agree": 0, "disagree": 0, "too_close_to_tell": 1}, "mean_difference": 0.21, "mean_absolute_difference_as_percent_of_the_mean_size": 14.2, "mean_absolute_difference_in_changes_between_members_as_percent_of_their_mean_size": null}, "r²SCAN+rVV10 against RPA+rSE": {"on_each_member's_sign": {"agree": 2, "disagree": 0}, "on_each_pair's_order": {"agree": 0, "disagree": 0, "too_close_to_tell": 1}, "mean_difference": -0.065, "mean_absolute_difference_as_percent_of_the_mean_size": 4.4, "mean_absolute_difference_in_changes_between_members_as_percent_of_their_mean_size": null}, "rev-vdW-DF2 against RPA+rSE": {"on_each_member's_sign": {"agree": 2, "disagree": 0}, "on_each_pair's_order": {"agree": 0, "disagree": 0, "too_close_to_tell": 1}, "mean_difference": 0.315, "mean_absolute_difference_as_percent_of_the_mean_size": 21.4, "mean_absolute_difference_in_changes_between_members_as_percent_of_their_mean_size": null}, "RPBE-D3 against RPA+rSE": {"on_each_member's_sign": {"agree": 2, "disagree": 0}, "on_each_pair's_order": {"agree": 0, "disagree": 0, "too_close_to_tell": 1}, "mean_difference": 0.405, "mean_absolute_difference_as_percent_of_the_mean_size": 27.5, "mean_absolute_difference_in_changes_between_members_as_percent_of_their_mean_size": null}, "HSE06-D3 against RPA+rSE": {"on_each_member's_sign": {"agree": 2, "disagree": 0}, "on_each_pair's_order": {"agree": 0, "disagree": 0, "too_close_to_tell": 1}, "mean_difference": -0.195, "mean_absolute_difference_as_percent_of_the_mean_size": 13.2, "mean_absolute_difference_in_changes_between_members_as_percent_of_their_mean_size": null}, "ωB97M-V against RPA+rSE": {"on_each_member's_sign": {"agree": 2, "disagree": 0}, "on_each_pair's_order": {"agree": 0, "disagree": 0, "too_close_to_tell": 1}, "mean_difference": -0.09, "mean_absolute_difference_as_percent_of_the_mean_size": 6.1, "mean_absolute_difference_in_changes_between_members_as_percent_of_their_mean_size": null}}}]}